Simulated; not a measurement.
{"subject": "Diffusion of the N interstitial along the (10-11) twin boundary of TaN (WC type)", "series": ["Interstitials diffusing along the (10-11) twin boundary of TaN (WC type), in which the moving element changes", "Diffusion of the N interstitial along grain boundaries of TaN (WC type), in which the boundary changes"], "method": "Plane-wave PAW r²SCAN, at a cutoff of 510 eV, with no spin–orbit coupling, zero-point energy, tunnelling or entropy. The periodic cell has 256 sites and one defect, 9.7 Å from its images. Its size is fixed, as are the atoms at its second boundary, 15.5 Å away. The perfect crystal's cell has 128 sites, and meshes that are about as dense. The perfect crystal's lowest form was also relaxed in r²SCAN in a cell of 432 sites. That changes its lowest energy by -0.12 eV in r²SCAN, and the segregation energies count from there. PBEsol and RPBE take r²SCAN's change. The perfect crystal's barriers are still the smaller cell's. A learned potential proposed the defect's forms and the hops between them, some of several atoms at once, within about 4.5 Å of the boundary. An optimiser of ours then relaxed on r²SCAN's forces the forms that might be lowest, and the forms and saddles of the lowest routes, aiming at 0.03 eV/Å, on 4 k-points and with a Gaussian smearing of 0.25 eV. Those runs had no spin. Hops in which atoms pass from site to site in a ring round the cell were left out. Each relaxed hop was traced from end to end, in steps that move no atom by more than about 1 Å, so a short one may have no points but its ends and its top. No frequencies were calculated. Each energy is a single point on 21 k-points, with a search for lower electronic states, extrapolated from a smearing of 0.15 eV. There the program solves a few k-points and interpolates to the rest, and the search's trials take a coarser mesh. The other methods are such single points on r²SCAN's deciding structures, on 21 k-points, scaled to their own volume of TaN: PBEsol (480 eV, lengths × 0.9954) and RPBE (480 eV, lengths × 1.0098). Lengths, charges and moments are r²SCAN's. A route is a chain of hops that carries the defect on without end, at least partly along the named direction, and its migration barrier is its highest point over that defect's lowest form. Of the host's atoms only N was sent from site to site, so forms and routes with antisites weren't sought, though any that turned up count. They could raise or lower the barrier. The clean boundary has the crystal's composition, and a strongly bound defect may mean that a real one doesn't. Each migration barrier counts from the lowest state in its own cell, so where the boundary binds the mover it can have a higher one than the crystal and still carry more.", "known_errors": "In random cases without a gap, a second search, twice as hard and on another potential, changed the easiest direction's value by 0.03 eV on average (2% of the mean value), and by over 0.1 eV in 4 of 32, and the other direction's by 0.02 eV on average (1% of the mean value), and by over 0.1 eV in 3 of 32. In tests, mostly of metals' grain boundaries, a new search in a cell of about twice the area changed the easiest direction's value by 0.15 eV on average (8% of the mean value), and by over 0.1 eV in 7 of 12, and the other direction's by 0.13 eV on average (6% of the mean value), and by over 0.1 eV in 3 of 11. One ordered boundary or interface at 0 K isn't a real one, which is more disordered and has many routes. ", "lab_check": "Too few measurements could be compared to pass or fail our migration barriers in conducting compounds. The mean error of r²SCAN was 1.56 eV for 3 loosely measured activation energies of guests in films of TiN (205% of their size, with all of ours too high). Such measurements disagree widely, and a film may have open gaps between its grains.", "clean_boundary": {"method": "r²SCAN", "crystal": "WC type", "disorientation_deg": 82.79, "energy_J_m2": 1.628, "excess_volume_A": 0.28, "work_of_separation_J_m2": 4.86, "roomiest_hole_radius_A": 2.07, "roomiest_hole_radius_in_the_bulk_A": 1.84, "repeat_in_coincidence_cells": 1, "found_by": "A search of 859 trials on interatomic potentials, ranked by the learned PET-MAD, varied the grains' slide, the boundary's number of atoms and its repeat, at the crystal's composition. r²SCAN relaxed the lowest candidates, and this is the lowest of those that ended soundly, or the simplest that ties with it."}, "in_the_perfect_crystal": [{"defect": "the N interstitial", "searched": {"PET-MAD": {"starts": 44, "forms": 4, "paths": 220}, "r²SCAN": {"forms": 3, "paths": 1}}, "forms": [{"form": "A", "N_atom_farthest_off_a_site": {"neighbours_A": {"Ta": [1.83, 1.83, 1.83]}, "next_atom_beyond_those_A": 2.38, "Voronoi_volume_A3": 8.2, "from_the_nearest_N_site_A": 2.23, "Bader_charge_e": -1.38}, "host_atoms_well_off_their_sites": 1, "over_the_lowest_form_eV": {"r²SCAN": 0.0}}, {"form": "B", "N_atom_farthest_off_a_site": {"neighbours_A": {"N": [1.3]}, "next_atom_beyond_those_A": 1.98, "Voronoi_volume_A3": 8.3, "from_the_nearest_N_site_A": 0.65, "Bader_charge_e": -1.04}, "over_the_lowest_form_eV": {"r²SCAN": 0.39}}, {"form": "C", "N_atom_farthest_off_a_site": {"neighbours_A": {"N": [1.34]}, "next_atom_beyond_those_A": 2.03, "Voronoi_volume_A3": 8.3, "from_the_nearest_N_site_A": 0.7, "Bader_charge_e": -1.09}, "over_the_lowest_form_eV": {"r²SCAN": 1.2}}], "main_hops": [{"hop": 1, "between_forms": ["A", "C"], "atoms_that_move_A": [["N", 1.78]], "N_at_the_top": {"neighbours_A": {"N": [1.72], "Ta": [1.9, 1.98]}, "next_atom_beyond_those_A": 2.19, "Voronoi_volume_A3": 8.3, "Bader_charge_e": -1.24}, "top_over_its_two_ends_eV": {"r²SCAN": [2.7, 1.5]}, "top_over_the_lowest_form_eV": {"r²SCAN": 2.7}}], "lowest_route_in_any_direction": {"hops_in_a_repeat": 2, "repeat_A": 2.88, "highest_hop": 1, "migration_barrier_eV": {"r²SCAN": 2.7, "PBEsol": 2.22, "RPBE": 2.42}}}], "at_the_boundary": [{"defect": "the N interstitial", "searched": {"PET-MAD": {"starts": 110, "forms": 26, "paths": 552}, "r²SCAN": {"forms": 8, "paths": 4}}, "forms": [{"form": "A", "N_atom_farthest_off_a_site": {"height_A": 0.01, "neighbours_A": {"Ta": [1.98, 1.98, 2.06, 2.06]}, "next_atom_beyond_those_A": 2.42, "Voronoi_volume_A3": 9.2, "from_the_nearest_N_site_A": 2.28, "Bader_charge_e": -1.57}, "host_atoms_well_off_their_sites": 1, "over_the_lowest_form_eV": {"r²SCAN": 0.0}}, {"form": "B", "N_atom_farthest_off_a_site": {"height_A": 0.19, "neighbours_A": {"Ta": [2.01, 2.05, 2.14, 2.22], "N": [2.25]}, "next_atom_beyond_those_A": 2.53, "Voronoi_volume_A3": 10.3, "from_the_nearest_N_site_A": 1.81, "Bader_charge_e": -1.57}, "host_atoms_well_off_their_sites": 2, "over_the_lowest_form_eV": {"r²SCAN": 1.51}}, {"form": "C", "N_atom_farthest_off_a_site": {"height_A": 0.26, "neighbours_A": {"Ta": [2.01, 2.08, 2.09, 2.21, 2.55], "N": [2.37, 2.48]}, "next_atom_beyond_those_A": 2.61, "Voronoi_volume_A3": 10.2, "from_the_nearest_N_site_A": 1.99, "Bader_charge_e": -1.59}, "host_atoms_well_off_their_sites": 2, "over_the_lowest_form_eV": {"r²SCAN": 2.0}}, {"form": "D", "N_atom_farthest_off_a_site": {"height_A": 0.13, "neighbours_A": {"N": [1.55]}, "next_atom_beyond_those_A": 2.02, "Voronoi_volume_A3": 8.5, "from_the_nearest_N_site_A": 1.85, "Bader_charge_e": -1.1}, "host_atoms_well_off_their_sites": 1, "over_the_lowest_form_eV": {"r²SCAN": 2.03}}, {"form": "E", "N_atom_farthest_off_a_site": {"height_A": 0.03, "neighbours_A": {"Ta": [1.95, 1.97]}, "next_atom_beyond_those_A": 2.19, "Voronoi_volume_A3": 9.9, "from_the_nearest_N_site_A": 2.19, "Bader_charge_e": -1.59}, "host_atoms_well_off_their_sites": 2, "over_the_lowest_form_eV": {"r²SCAN": 2.03}}, {"form": "F", "N_atom_farthest_off_a_site": {"height_A": 0.29, "neighbours_A": {"Ta": [2.1, 2.1, 2.19, 2.19, 2.34]}, "next_atom_beyond_those_A": 2.61, "Voronoi_volume_A3": 11.2, "from_the_nearest_N_site_A": 1.8, "Bader_charge_e": -1.64}, "host_atoms_well_off_their_sites": 3, "over_the_lowest_form_eV": {"r²SCAN": 2.49}}, {"form": "G", "N_atom_farthest_off_a_site": {"height_A": 0.73, "neighbours_A": {"N": [1.35]}, "next_atom_beyond_those_A": 1.92, "Voronoi_volume_A3": 10.5, "from_the_nearest_N_site_A": 0.91, "Bader_charge_e": -1.02}, "host_atoms_well_off_their_sites": 1, "over_the_lowest_form_eV": {"r²SCAN": 2.84}}, {"form": "H", "N_atom_farthest_off_a_site": {"height_A": 0.82, "neighbours_A": {"N": [1.33]}, "next_atom_beyond_those_A": 2.04, "Voronoi_volume_A3": 9.2, "from_the_nearest_N_site_A": 0.77, "Bader_charge_e": -1.02}, "over_the_lowest_form_eV": {"r²SCAN": 2.95}}], "main_hops": [{"hop": 1, "between_forms": ["E", "A"], "atoms_that_move_A": [["N", 1.73]], "N_at_the_top": {"height_A": 0.44, "neighbours_A": {"Ta": [1.98, 2.01]}, "next_atom_beyond_those_A": 2.28, "Voronoi_volume_A3": 11.4, "Bader_charge_e": -1.6}, "top_over_its_two_ends_eV": {"r²SCAN": [0.21, 2.24]}, "top_over_the_lowest_form_eV": {"r²SCAN": 2.24}}, {"hop": 2, "between_forms": ["A", "C"], "atoms_that_move_A": [["N", 2.08]], "N_at_the_top": {"height_A": 0.89, "neighbours_A": {"Ta": [2.04, 2.1, 2.18, 2.19], "N": [2.34, 2.44]}, "next_atom_beyond_those_A": 2.6, "Voronoi_volume_A3": 11.0, "Bader_charge_e": -1.64}, "top_over_its_two_ends_eV": {"r²SCAN": [2.62, 0.63]}, "top_over_the_lowest_form_eV": {"r²SCAN": 2.62}}, {"hop": 3, "between_forms": ["A", "E"], "atoms_that_move_A": [["N", 2.09]], "N_at_the_top": {"height_A": 0.18, "neighbours_A": {"Ta": [1.86, 1.89]}, "next_atom_beyond_those_A": 2.15, "Voronoi_volume_A3": 11.0, "Bader_charge_e": -1.51}, "top_over_its_two_ends_eV": {"r²SCAN": [2.92, 0.89]}, "top_over_the_lowest_form_eV": {"r²SCAN": 2.92}}], "lowest_route_along_[1-210]": {"hops_in_a_repeat": 2, "repeat_A": {"[1-210]": 2.94, "[10-1-2]": 0.0}, "highest_hop": 2, "migration_barrier_eV": {"r²SCAN": 2.62, "PBEsol": 2.18, "RPBE": 2.24}}, "lowest_route_along_[10-1-2]": {"hops_in_a_repeat": 2, "repeat_A": {"[1-210]": 1.47, "[10-1-2]": 3.85}, "highest_hop": 3, "migration_barrier_eV": {"r²SCAN": 2.92, "PBEsol": 2.92, "RPBE": 2.65}}}], "result": {"in the perfect crystal": {"migration_barrier_eV": {"r²SCAN": 2.7, "PBEsol": 2.22, "RPBE": 2.42}}, "along [1-210]": {"migration_barrier_eV": {"r²SCAN": 2.62, "PBEsol": 2.18, "RPBE": 2.24}}, "along [10-1-2]": {"migration_barrier_eV": {"r²SCAN": 2.92, "PBEsol": 2.92, "RPBE": 2.65}}, "segregation_energy_eV_negative_if_bound": {"r²SCAN": -3.9, "PBEsol": -3.95, "RPBE": -3.58}, "easiest_top_over_the_lowest_state_in_the_perfect_crystal_eV": {"r²SCAN": -1.28, "PBEsol": -1.77, "RPBE": -1.34}, "easiest_direction_less_the_perfect_crystal_eV": {"r²SCAN": -0.07, "PBEsol": -0.04, "RPBE": -0.18}, "agreement": "In r²SCAN and RPBE the migration barrier is lower along the boundary. In PBEsol the difference is within 0.05 eV of zero. They span 0.14 eV, or 78% of the largest.", "with_the_segregation_energy_counted": {"about": "That difference plus the segregation energy is the change in the activation energy of the flux that this defect carries, while it's dilute and in equilibrium with the perfect crystal. A strongly bound one soon fills its sites, and then gains less. Another defect may carry more.", "easiest_direction_less_the_perfect_crystal_eV": {"r²SCAN": -3.97, "PBEsol": -3.99, "RPBE": -3.75}, "agreement": "The methods agree on the sign. In r²SCAN, PBEsol and RPBE that flux has a lower activation energy along the boundary. They span 0.24 eV, or 6% of the largest."}, "log10_rates": {"about": "The common logarithm of (kT/h) exp(−E/kT), per second, with that migration barrier as E. The prefactor is assumed, and entropies and correlation are left out, so it may be off by a few powers of ten. It's for a defect that is already there.", "at_100_C": {"easiest direction": {"r²SCAN": -22.5, "PBEsol": -16.6, "RPBE": -17.4, "spread": 5.9}, "perfect crystal": {"r²SCAN": -23.6, "PBEsol": -17.1, "RPBE": -19.8, "spread": 6.5}}, "at_400_C": {"easiest direction": {"r²SCAN": -6.5, "PBEsol": -3.2, "RPBE": -3.6, "spread": 3.3}, "perfect crystal": {"r²SCAN": -7.1, "PBEsol": -3.5, "RPBE": -5.0, "spread": 3.6}}}}, "structures": {"of": "the N interstitial, at the boundary, relaxed in r²SCAN", "cell_A": [[5.873, 7.6913, 0.0], [-5.873, 7.6913, 0.0], [0.0, 0.0, 31.0727]], "boundary_at_z_A": 15.54, "symbols": "Ta Ta Ta Ta Ta Ta Ta Ta Ta Ta Ta Ta Ta Ta Ta Ta N N N N N N N N N N N N N N N N Ta Ta Ta Ta Ta Ta Ta Ta Ta Ta Ta Ta Ta Ta Ta Ta Ta Ta Ta Ta Ta Ta Ta Ta Ta Ta Ta Ta Ta Ta Ta Ta Ta Ta Ta Ta Ta Ta Ta Ta Ta Ta Ta Ta Ta Ta Ta Ta Ta Ta Ta Ta Ta Ta Ta Ta Ta Ta Ta Ta Ta Ta Ta Ta Ta Ta Ta Ta Ta Ta Ta Ta Ta Ta Ta Ta Ta Ta Ta Ta Ta Ta Ta Ta Ta Ta Ta Ta Ta Ta Ta Ta Ta Ta Ta Ta Ta Ta Ta Ta Ta Ta Ta Ta Ta Ta Ta Ta Ta Ta Ta Ta N N N N N N N N N N N N N N N N N N N N N N N N N N N N N N N N N N N N N N N N N N N N N N N N N N N N N N N N N N N N N N N N N N N N N N N N N N N N N N N N N N N N N N N N N N N N N N N N N N N N N N N N N N N N N N N N N", "lowest_form_A": [[2.2, 0.92, 1.12], [-0.73, 2.7, 30.06], [0.73, 4.76, 1.12], [-2.2, 6.55, 30.06], [-0.73, 8.61, 1.12], [-3.67, 10.39, 30.06], [3.67, 4.76, 1.12], [0.73, 6.55, 30.06], [2.2, 8.61, 1.12], [-0.73, 10.39, 30.06], [0.73, 12.45, 1.12], [-2.2, 14.24, 30.06], [5.14, 8.61, 1.12], [2.2, 10.39, 30.06], [3.67, 12.45, 1.12], [0.73, 14.24, 30.06], [-0.73, 3.06, 1.44], [2.2, 0.39, 30.19], [-2.2, 6.9, 1.44], [0.73, 4.24, 30.19], [-3.67, 10.75, 1.44], [-0.73, 8.08, 30.19], [0.73, 6.9, 1.44], [3.67, 4.24, 30.19], [-0.73, 10.75, 1.44], [2.2, 8.08, 30.19], [-2.2, 14.59, 1.44], [0.73, 11.93, 30.19], [2.2, 10.75, 1.44], [5.14, 8.08, 30.19], [0.73, 14.59, 1.44], [3.67, 11.93, 30.19], [0.73, 2.6, 3.02], [0.73, 0.44, 4.94], [-0.73, 2.13, 6.84], [0.74, 3.81, 8.75], [0.74, 1.65, 10.65], [-0.73, 3.36, 12.57], [2.18, 1.14, 14.46], [-0.73, 2.89, 16.66], [0.74, 1.22, 18.6], [0.74, 3.4, 20.49], [2.2, 1.72, 22.4], [0.74, 0.03, 24.3], [0.74, 2.2, 26.21], [2.2, 0.51, 28.12], [-0.73, 6.44, 3.02], [-0.73, 4.28, 4.94], [-2.2, 5.97, 6.84], [-0.73, 7.66, 8.75], [-0.73, 5.5, 10.65], [-2.2, 7.19, 12.56], [0.74, 5.01, 14.51], [-2.2, 6.77, 16.67], [-0.73, 5.08, 18.56], [-0.73, 7.24, 20.49], [0.74, 5.56, 22.39], [-0.73, 3.88, 24.3], [-0.73, 6.04, 26.21], [0.73, 4.35, 28.12], [-2.2, 10.29, 3.02], [-2.2, 8.13, 4.94], [-3.67, 9.82, 6.84], [-2.2, 11.5, 8.75], [-2.2, 9.34, 10.65], [-3.67, 11.05, 12.57], [-0.74, 8.84, 14.52], [-3.67, 10.58, 16.66], [-2.18, 8.93, 18.58], [-2.2, 11.09, 20.49], [-0.73, 9.41, 22.4], [-2.2, 7.72, 24.3], [-2.2, 9.89, 26.21], [-0.73, 8.2, 28.12], [2.2, 6.44, 3.02], [2.2, 4.28, 4.94], [0.74, 5.97, 6.84], [2.2, 7.66, 8.75], [2.2, 5.5, 10.65], [0.74, 7.19, 12.57], [3.7, 5.03, 14.5], [0.74, 6.76, 16.66], [2.2, 5.08, 18.56], [2.2, 7.24, 20.49], [3.67, 5.56, 22.4], [2.2, 3.88, 24.3], [2.2, 6.04, 26.21], [3.67, 4.35, 28.12], [0.73, 10.29, 3.02], [0.73, 8.13, 4.94], [-0.73, 9.82, 6.84], [0.74, 11.5, 8.75], [0.74, 9.34, 10.66], [-0.73, 11.03, 12.57], [2.21, 8.84, 14.52], [-0.72, 10.62, 16.66], [0.74, 8.94, 18.56], [0.74, 11.09, 20.49], [2.2, 9.41, 22.4], [0.74, 7.72, 24.3], [0.74, 9.89, 26.21], [2.2, 8.2, 28.12], [-0.73, 14.13, 3.02], [-0.73, 11.98, 4.94], [-2.2, 13.66, 6.84], [-0.73, 15.35, 8.75], [-0.73, 13.18, 10.65], [-2.2, 14.88, 12.56], [0.74, 12.68, 14.51], [-2.2, 14.46, 16.67], [-0.73, 12.78, 18.57], [-0.74, 14.93, 20.5], [0.74, 13.25, 22.4], [-0.73, 11.57, 24.3], [-0.73, 13.74, 26.21], [0.73, 12.05, 28.12], [3.67, 10.29, 3.02], [3.67, 8.13, 4.94], [2.2, 9.82, 6.84], [3.67, 11.5, 8.75], [3.67, 9.34, 10.65], [2.2, 11.03, 12.57], [5.16, 8.84, 14.46], [2.2, 10.62, 16.66], [3.66, 8.93, 18.58], [3.67, 11.09, 20.49], [5.14, 9.41, 22.4], [3.67, 7.72, 24.3], [3.67, 9.89, 26.21], [5.14, 8.2, 28.12], [2.2, 14.13, 3.02], [2.2, 11.98, 4.94], [0.74, 13.66, 6.84], [2.2, 15.35, 8.75], [2.2, 13.18, 10.65], [0.74, 14.86, 12.54], [3.64, 12.72, 14.5], [0.74, 14.48, 16.66], [2.2, 12.78, 18.57], [2.21, 14.93, 20.5], [3.67, 13.25, 22.4], [2.2, 11.57, 24.3], [2.2, 13.74, 26.21], [3.67, 12.05, 28.12], [2.2, 0.95, 3.36], [0.73, 2.64, 5.25], [0.74, 0.48, 7.16], [-0.74, 2.17, 9.06], [2.2, 0.01, 10.96], [0.74, 1.71, 12.83], [-0.81, 3.58, 14.65], [2.26, 0.72, 17.12], [-0.74, 2.88, 18.91], [0.74, 1.19, 20.82], [0.74, 3.36, 22.72], [2.2, 1.68, 24.62], [-0.73, 3.84, 26.53], [0.73, 2.16, 28.45], [0.73, 4.8, 3.36], [-0.73, 6.49, 5.25], [-0.73, 4.33, 7.16], [-2.2, 6.02, 9.06], [0.74, 3.86, 10.97], [-0.74, 5.56, 12.89], [-2.21, 7.31, 14.66], [0.74, 4.61, 16.98], [-2.19, 6.72, 18.92], [-0.73, 5.04, 20.81], [-0.73, 7.2, 22.72], [0.74, 5.52, 24.62], [-2.2, 7.68, 26.53], [-0.73, 6.0, 28.45], [-0.73, 8.64, 3.36], [-2.2, 10.34, 5.25], [-2.2, 8.18, 7.16], [-3.67, 9.86, 9.06], [-0.73, 7.71, 10.97], [-2.2, 9.39, 12.9], [-3.59, 11.27, 14.65], [-0.73, 8.48, 16.99], [-3.66, 10.57, 18.91], [-2.2, 8.89, 20.82], [-2.2, 11.05, 22.72], [-0.73, 9.37, 24.62], [-3.67, 11.53, 26.53], [-2.2, 9.85, 28.45], [3.67, 4.8, 3.36], [2.2, 6.49, 5.25], [2.2, 4.33, 7.16], [0.74, 6.02, 9.06], [3.67, 3.86, 10.97], [2.2, 5.56, 12.89], [0.74, 7.31, 14.65], [3.68, 4.63, 16.99], [0.74, 6.73, 18.91], [2.2, 5.04, 20.81], [2.2, 7.2, 22.72], [3.67, 5.52, 24.62], [0.73, 7.68, 26.53], [2.2, 6.0, 28.45], [2.2, 8.64, 3.36], [0.73, 10.34, 5.25], [0.74, 8.18, 7.16], [-0.73, 9.86, 9.06], [2.2, 7.71, 10.97], [0.74, 9.38, 12.9], [-0.73, 11.15, 14.65], [2.2, 8.48, 16.99], [-0.73, 10.58, 18.92], [0.74, 8.89, 20.81], [0.74, 11.05, 22.72], [2.2, 9.37, 24.62], [-0.73, 11.53, 26.53], [0.73, 9.85, 28.45], [0.73, 12.49, 3.36], [-0.73, 14.18, 5.25], [-0.73, 12.02, 7.16], [-2.2, 13.71, 9.06], [0.74, 11.54, 10.97], [-0.73, 13.23, 12.88], [-2.19, 15.0, 14.66], [0.74, 12.34, 16.98], [-2.21, 14.41, 18.92], [-0.73, 12.73, 20.81], [-0.73, 14.9, 22.72], [0.74, 13.21, 24.62], [-2.2, 15.37, 26.53], [-0.73, 13.7, 28.45], [5.14, 8.64, 3.36], [3.67, 10.34, 5.25], [3.67, 8.18, 7.16], [2.2, 9.86, 9.06], [5.14, 7.7, 10.96], [3.67, 9.39, 12.9], [2.2, 11.15, 14.65], [5.08, 8.41, 17.13], [2.2, 10.58, 18.92], [3.67, 8.89, 20.82], [3.67, 11.05, 22.72], [5.14, 9.37, 24.62], [2.2, 11.53, 26.53], [3.67, 9.85, 28.45], [3.67, 12.49, 3.36], [2.2, 14.18, 5.25], [2.2, 12.02, 7.16], [0.74, 13.71, 9.06], [3.67, 11.55, 10.97], [2.2, 13.23, 12.88], [0.74, 14.93, 14.64], [3.67, 12.32, 16.99], [0.74, 14.41, 18.93], [2.2, 12.73, 20.81], [2.2, 14.9, 22.72], [3.67, 13.21, 24.62], [0.73, 15.38, 26.53], [2.2, 13.7, 28.45], [0.74, 1.95, 15.55]], "top_of_the_easiest_route_A": [[2.2, 0.92, 1.12], [-0.73, 2.7, 30.06], [0.73, 4.76, 1.12], [-2.2, 6.55, 30.06], [-0.73, 8.61, 1.12], [-3.67, 10.39, 30.06], [3.67, 4.76, 1.12], [0.73, 6.55, 30.06], [2.2, 8.61, 1.12], [-0.73, 10.39, 30.06], [0.73, 12.45, 1.12], [-2.2, 14.24, 30.06], [5.14, 8.61, 1.12], [2.2, 10.39, 30.06], [3.67, 12.45, 1.12], [0.73, 14.24, 30.06], [-0.73, 3.06, 1.44], [2.2, 0.39, 30.19], [-2.2, 6.9, 1.44], [0.73, 4.24, 30.19], [-3.67, 10.75, 1.44], [-0.73, 8.08, 30.19], [0.73, 6.9, 1.44], [3.67, 4.24, 30.19], [-0.73, 10.75, 1.44], [2.2, 8.08, 30.19], [-2.2, 14.59, 1.44], [0.73, 11.93, 30.19], [2.2, 10.75, 1.44], [5.14, 8.08, 30.19], [0.73, 14.59, 1.44], [3.67, 11.93, 30.19], [0.73, 2.59, 3.02], [0.73, 0.42, 4.93], [-0.74, 2.1, 6.84], [0.72, 3.78, 8.74], [0.72, 1.62, 10.65], [-0.75, 3.3, 12.57], [2.16, 1.12, 14.46], [-0.66, 3.02, 16.67], [0.8, 1.27, 18.61], [0.75, 3.43, 20.49], [2.22, 1.75, 22.4], [0.74, 0.06, 24.3], [0.74, 2.22, 26.21], [2.2, 0.52, 28.12], [-0.74, 6.43, 3.02], [-0.74, 4.27, 4.94], [-2.21, 5.95, 6.84], [-0.74, 7.63, 8.75], [-0.75, 5.46, 10.66], [-2.22, 7.15, 12.56], [0.72, 4.97, 14.51], [-2.17, 6.8, 16.68], [-0.72, 5.12, 18.58], [-0.72, 7.27, 20.51], [0.75, 5.59, 22.4], [-0.72, 3.9, 24.3], [-0.73, 6.06, 26.21], [0.74, 4.36, 28.12], [-2.2, 10.28, 3.02], [-2.21, 8.12, 4.94], [-3.68, 9.8, 6.84], [-2.21, 11.47, 8.74], [-2.21, 9.31, 10.65], [-3.69, 11.0, 12.56], [-0.76, 8.82, 14.52], [-3.62, 10.57, 16.69], [-2.15, 8.96, 18.63], [-2.18, 11.14, 20.49], [-0.72, 9.44, 22.4], [-2.19, 7.74, 24.3], [-2.2, 9.91, 26.21], [-0.73, 8.21, 28.12], [2.2, 6.43, 3.01], [2.2, 4.27, 4.93], [0.73, 5.95, 6.84], [2.19, 7.63, 8.75], [2.19, 5.46, 10.65], [0.72, 7.15, 12.57], [3.66, 4.97, 14.51], [0.72, 6.78, 16.67], [2.23, 5.13, 18.55], [2.22, 7.28, 20.49], [3.68, 5.6, 22.39], [2.21, 3.9, 24.3], [2.21, 6.06, 26.21], [3.67, 4.36, 28.12], [0.73, 10.28, 3.02], [0.73, 8.12, 4.94], [-0.74, 9.8, 6.84], [0.73, 11.47, 8.75], [0.72, 9.31, 10.66], [-0.75, 11.0, 12.56], [2.17, 8.79, 14.52], [-0.72, 10.64, 16.66], [0.72, 8.96, 18.6], [0.74, 11.14, 20.49], [2.21, 9.44, 22.39], [0.74, 7.75, 24.3], [0.74, 9.91, 26.21], [2.21, 8.21, 28.12], [-0.74, 14.12, 3.02], [-0.74, 11.96, 4.93], [-2.21, 13.64, 6.84], [-0.74, 15.32, 8.74], [-0.75, 13.14, 10.65], [-2.22, 14.83, 12.54], [0.72, 12.66, 14.53], [-2.25, 14.55, 16.6], [-0.72, 12.85, 18.52], [-0.72, 14.98, 20.47], [0.74, 13.28, 22.39], [-0.73, 11.6, 24.3], [-0.73, 13.75, 26.21], [0.74, 12.05, 28.12], [3.67, 10.28, 3.02], [3.67, 8.12, 4.93], [2.2, 9.8, 6.84], [3.66, 11.47, 8.75], [3.66, 9.31, 10.65], [2.19, 11.0, 12.58], [5.1, 8.77, 14.52], [2.15, 10.64, 16.67], [3.64, 8.98, 18.53], [3.68, 11.12, 20.48], [5.15, 9.44, 22.39], [3.68, 7.75, 24.3], [3.68, 9.91, 26.21], [5.14, 8.21, 28.12], [2.2, 14.12, 3.01], [2.2, 11.96, 4.94], [0.73, 13.64, 6.84], [2.19, 15.32, 8.74], [2.19, 13.15, 10.65], [0.72, 14.82, 12.53], [3.65, 12.67, 14.51], [0.81, 14.62, 16.6], [2.2, 12.83, 18.55], [2.22, 14.96, 20.51], [3.68, 13.28, 22.4], [2.21, 11.59, 24.3], [2.21, 13.75, 26.21], [3.67, 12.05, 28.12], [2.2, 0.94, 3.36], [0.73, 2.63, 5.25], [0.73, 0.46, 7.16], [-0.74, 2.14, 9.06], [2.19, -0.03, 10.96], [0.73, 1.67, 12.85], [-0.79, 3.47, 14.65], [2.36, 0.75, 17.21], [-0.73, 2.93, 18.89], [0.75, 1.23, 20.82], [0.75, 3.38, 22.71], [2.21, 1.7, 24.62], [-0.73, 3.85, 26.53], [0.74, 2.16, 28.45], [0.73, 4.79, 3.36], [-0.74, 6.47, 5.25], [-0.74, 4.31, 7.16], [-2.21, 5.98, 9.07], [0.72, 3.82, 10.97], [-0.75, 5.51, 12.9], [-2.23, 7.29, 14.66], [0.77, 4.65, 17.02], [-2.18, 6.75, 18.94], [-0.72, 5.06, 20.82], [-0.72, 7.23, 22.72], [0.74, 5.54, 24.62], [-2.2, 7.7, 26.53], [-0.73, 6.01, 28.45], [-0.74, 8.64, 3.36], [-2.21, 10.32, 5.25], [-2.21, 8.15, 7.16], [-3.68, 9.83, 9.06], [-0.74, 7.67, 10.97], [-2.21, 9.35, 12.89], [-3.66, 11.15, 14.66], [-0.73, 8.49, 17.01], [-3.63, 10.62, 18.93], [-2.18, 8.92, 20.83], [-2.19, 11.08, 22.72], [-0.73, 9.39, 24.62], [-3.66, 11.54, 26.53], [-2.2, 9.86, 28.45], [3.67, 4.79, 3.36], [2.2, 6.47, 5.25], [2.19, 4.31, 7.16], [0.72, 5.99, 9.07], [3.66, 3.82, 10.97], [2.18, 5.5, 12.89], [0.7, 7.28, 14.65], [3.69, 4.65, 16.96], [0.74, 6.75, 18.93], [2.22, 5.08, 20.8], [2.21, 7.23, 22.71], [3.68, 5.54, 24.62], [0.74, 7.7, 26.53], [2.2, 6.01, 28.45], [2.2, 8.64, 3.36], [0.73, 10.32, 5.25], [0.73, 8.15, 7.16], [-0.74, 9.83, 9.07], [2.19, 7.67, 10.97], [0.72, 9.34, 12.91], [-0.74, 11.12, 14.65], [2.04, 8.47, 17.06], [-0.72, 10.64, 18.92], [0.75, 8.92, 20.82], [0.74, 11.08, 22.71], [2.21, 9.39, 24.62], [-0.73, 11.54, 26.53], [0.74, 9.86, 28.45], [0.73, 12.48, 3.36], [-0.74, 14.16, 5.25], [-0.74, 12.0, 7.16], [-2.21, 13.68, 9.06], [0.72, 11.51, 10.98], [-0.75, 13.18, 12.88], [-2.25, 14.9, 14.59], [0.75, 12.35, 16.95], [-2.2, 14.48, 18.89], [-0.72, 12.78, 20.79], [-0.72, 14.93, 22.71], [0.74, 13.23, 24.62], [-2.2, 15.39, 26.53], [-0.73, 13.7, 28.45], [5.14, 8.64, 3.36], [3.67, 10.32, 5.25], [3.66, 8.15, 7.16], [2.19, 9.83, 9.07], [5.13, 7.66, 10.96], [3.65, 9.34, 12.9], [2.21, 11.09, 14.67], [4.25, 8.94, 16.43], [2.2, 10.61, 18.91], [3.68, 8.92, 20.8], [3.68, 11.07, 22.71], [5.15, 9.39, 24.62], [2.21, 11.54, 26.53], [3.67, 9.86, 28.45], [3.67, 12.48, 3.36], [2.2, 14.16, 5.25], [2.2, 12.0, 7.16], [0.73, 13.68, 9.06], [3.66, 11.51, 10.98], [2.19, 13.18, 12.89], [0.7, 14.88, 14.59], [3.67, 12.36, 16.98], [0.76, 14.46, 18.91], [2.21, 12.76, 20.8], [2.21, 14.92, 22.72], [3.68, 13.23, 24.62], [0.74, 15.39, 26.53], [2.2, 13.7, 28.45], [0.7, 1.66, 15.8]]}, "run_times": ["search for forms and paths on the learned potential PET-MAD (257 atoms): 8,501 s on 16 vCPUs (Intel Xeon).", "r²SCAN relaxations of forms, paths and saddles in the DFT code, 9 runs (257 atoms): 1,809 to 9,306 s each on 16 vCPUs (AMD EPYC, Intel Xeon).", "search for forms and paths on the learned potential PET-MAD, 6 runs (129 to 257 atoms): 1,065 to 4,362 s each on 8 vCPUs (AMD EPYC, Intel Xeon).", "r²SCAN single point, with a search for lower electronic states, in the DFT code, 18 runs (129 to 433 atoms): 38 to 117 s each on one H100.", "PBEsol stresses of the perfect crystal, for its lattice, in the DFT code (2 atoms): 7 s on 16 vCPUs (AMD EPYC).", "PBEsol single point, with a search for lower electronic states, in the DFT code, 5 runs (129 to 257 atoms): 26 to 72 s each on one H100.", "RPBE stresses of the perfect crystal, for its lattice, in the DFT code (2 atoms): 10 s on 16 vCPUs (AMD EPYC).", "RPBE single point, with a search for lower electronic states, in the DFT code, 5 runs (129 to 257 atoms): 29 to 55 s each on one H100.", "r²SCAN single point, with a search for lower electronic states, in the DFT code (256 atoms): 68 s on one H200.", "PBEsol single point, with a search for lower electronic states, in the DFT code (256 atoms): 47 s on one H200.", "RPBE single point, with a search for lower electronic states, in the DFT code (256 atoms): 43 s on one H200.", "r²SCAN relaxations of forms, paths and saddles in the DFT code, 4 runs (129 atoms): 2,512 to 3,908 s each on 8 vCPUs (Intel Xeon).", "r²SCAN single point, with a search for lower electronic states, in the DFT code (128 atoms): 491 s on 16 vCPUs (AMD EPYC).", "PBEsol single point, with a search for lower electronic states, in the DFT code (128 atoms): 308 s on 16 vCPUs (AMD EPYC).", "RPBE single point, with a search for lower electronic states, in the DFT code (128 atoms): 261 s on 16 vCPUs (AMD EPYC).", "r²SCAN relaxation (129 atoms): 339 s on 8 vCPUs (AMD EPYC).", "r²SCAN relaxation (433 atoms): 31 s on one H100."]}